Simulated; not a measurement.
{"reaction": "NbHCl4 + BH3 → NbH2Cl3 + BH2Cl", "what": "Exchange of ligands in the gas: Cl on Nb changes places with H on the B of BH3.", "about": "One reaction of two uncharged molecules in the gas. The first is a precursor for atomic layer or chemical vapour deposition, a fragment of one or the product of its earlier exchanges, and the other a co-reactant, etchant, by-product or radical that it may meet. Such reactions run where doses overlap, and are only analogues of those on a surface. The reaction was listed by rule, so the same pair may react faster in another way, and its molecules may never have been made. Each is taken as a monomer, though some, such as BH3 and many of Al's, dimerise. Formulas show which atoms are joined, and no multiple bonds.", "method": {"program": "PySCF 2.15.1, in Gaussian basis sets with density fitting. Elements beyond Kr have scalar-relativistic core potentials, and lighter ones no relativity.", "search": "The learned potential OrbMol-v2 searched each molecule's shapes, conformers and spins. It sought the path from random guesses with the bonds half made, and by drawing the free molecules together, and followed each saddle down on both sides. Isomers of one complex are taken to interconvert freely.", "structures": "The lowest few forms of each molecule and the lowest path's saddles were relaxed in ωB97X-D3(BJ), in def2-TZVP with def2-SVP on C and H. So were that path's intermediates, and the reactants' complex and the deepest one where the potential binds them by over 34 kJ/mol, in one whole spin. That functional also gave the harmonic vibrations (by finite differences), the dipoles, the Mayer bond orders and the Hirshfeld charges, whose free atoms are spherical, spin-restricted Hartree–Fock ones.", "energies": "Single points on those structures in def2-TZVPD, with no counterpoise correction. ωB97M-V is the main method, and each molecule has the spin that is lowest in it. Open shells are unrestricted, and so is a singlet saddle, pair's complex or molecule with a partly filled d shell, where ωB97X-D3(BJ) finds that lower. Those states were tested for stability only in that functional, from which the others start. The d⁰ molecules of Cr, Ru and Os were tested too, unless a doubt says otherwise, but are taken as open shells only where all four functionals prefer that by 8 kJ/mol or more, since exact exchange favours it. Other singlet molecules are restricted and untested. r²SCAN has no exact exchange, and usually puts barriers too low. Spin–orbit coupling is left out, but for the levels of free O, OH and halogen atoms, which are from separate first-order PBE0 runs in our DFT code.", "CCSD(T)": "On restricted Hartree–Fock orbitals with a frozen core, in def2-TZVPP, plus MP2's change on going to def2-QZVPP. It isn't extrapolated to a complete basis. Transition metals' outer s and p shells, and the d shells of Ga to Br and In to I, are correlated in these valence bases with no counterpoise correction, which overbinds their saddles and complexes (by up to 26 kJ/mol, or 39%, in a few tests in MP2).", "thermal_terms": "Ideal gases at 1 bar, of rigid rotors with unscaled harmonic vibrations, each in one conformer. The entropy of modes under about 100 cm⁻¹ is damped by Grimme's formula. All the methods share these terms.", "rates": "Transition-state theory from the free reactants over each saddle, with Eckart's tunnelling. That is in series with their meeting, as hard spheres 5 Å across, and with the products' parting, by detailed balance with such a meeting (or for a single product, with its falling apart at kT/h). They're forward rates, in the limit of high pressure, with any complex in a steady state. An error of 10 kJ/mol changes one eightfold at 300 °C. The shared entropies' error can be tenfold too, and isn't in the spread."}, "known_errors": ["Against measurements on small molecules, ωB97M-V missed three of our five marks. Its reaction enthalpies are off by 7 kJ/mol on average (8%) in 27 cases with no transition metal, which passed, and by 20 (24%) in 14 with one, which missed. Its 16 rates of abstraction are off threefold on average, which passed. Its 12 other rates are off twentyfold, and their changes between like cases by 106%, which missed. The worst are its only two of transition metals: Ti(NMe2)4 with NH3 is ten million times too slow, for no known reason, and Fe(CO)4 with H2, which changes spin, 20,000 times too fast. Its 20 activation energies are off by 7 kJ/mol (42%), which missed. In that order CCSD(T), which lacks that Ti case, is off by 6%, 16%, elevenfold, eightfold and 21%. Four more cases have no calculated rate. Nearly all the rates are of silanes and germanes, and none is of Mo, W, Ru, Rh or Ir, nor of an exchange between centres, a silylation, an addition to an oxo or a transfer of O.", "In 47 random cases with a rate, most of them small, a separate search from other random starts gave one over ten times higher in 1 (2%), by 300,000 times, and over ten times lower in 2.", "DFT refines only the potential's lowest saddle for a stage, unless that fails. "], "molecules": {"NbHCl4": {"spin": "singlet", "reacting_bonds": ["Nb–Cl 2.25 Å, order 1.14"], "charges_e": ["Nb +0.70"], "dipole_D": 0.23, "symmetry_number": 2}, "BH3": {"spin": "singlet", "reacting_bonds": ["B–H 1.20 Å, order 0.98"], "charges_e": ["B +0.18"], "dipole_D": 0.0, "symmetry_number": 6}, "NbH2Cl3": {"spin": "singlet", "reacting_bonds": ["Nb–H 1.72 Å, order 0.94"], "charges_e": ["Nb +0.67"], "dipole_D": 1.11, "symmetry_number": 1}, "BH2Cl": {"spin": "singlet", "reacting_bonds": ["B–Cl 1.74 Å, order 1.32"], "charges_e": ["B +0.17"], "dipole_D": 0.64, "symmetry_number": 2}}, "reaction_enthalpy_at_298_K_kJ_mol": {"ωB97M-V": 23.8, "PW6B95-D3(BJ)": 33.2, "PBE0-D3(BJ)": 30.5, "r²SCAN-D4": 40.9, "CCSD(T)": 31.1, "range": "17.1 kJ/mol, 54% of their mean size", "signs": "agree"}, "of_which_zero_point_kJ_mol": -0.7, "reaction_entropy_at_298_K_J_mol_K": 30.0, "ωB97M-V_reaction_free_energy_at_1_bar_kJ_mol": {"100 °C": 12.7, "200 °C": 9.9, "300 °C": 7.2, "400 °C": 4.5}, "paths": [{"whole_spin": "singlet", "tries": 64, "path": "The lowest found. A lower one may exist.", "stages": [{"no_barrier": "On the potential the free reactants can fall together into an intermediate with both the old and the new bonds with no barrier. ωB97X-D3(BJ) single points at 19 places on that approach, from +1 to -78 kJ/mol over those molecules in their lowest spins, show none over 4 kJ/mol, though one between two of them wouldn't show, and that functional and basis tend to bind more than ωB97M-V does."}, {"no_barrier": "On the potential the free products can fall together into an intermediate with both the old and the new bonds with no barrier. ωB97X-D3(BJ) single points at 25 places on that approach, from +1 to -120 kJ/mol over those molecules in their lowest spins, show none over 4 kJ/mol, though one between two of them wouldn't show, and that functional and basis tend to bind more than ωB97M-V does."}], "lowest_complexes_found": [{"what": "the reactants' complex", "enthalpy_over_the_free_reactants_at_298_K_kJ_mol": {"ωB97M-V": -111.9, "PW6B95-D3(BJ)": -133.5, "PBE0-D3(BJ)": -137.1, "r²SCAN-D4": -133.9, "range": "25.2 kJ/mol, 20% of their mean size", "signs": "agree"}, "entropy_at_298_K_J_mol_K": -171.0, "parting": ["Nb–Cl 2.29 Å, order 1.15", "B–H 1.26 Å, order 0.64"], "forming": ["Nb–H 2.01 Å, order 0.29", "B–Cl 3.28 Å, order 0.00"], "other_bonds_between_the_two": ["Nb–B 2.22 Å, order 0.69", "Nb–H 2.01 Å, order 0.29", "H–B 1.26 Å, order 0.64"], "charge_on_the_first_reactants_atoms_e": 0.11}, {"what": "an intermediate with both the old and the new bonds", "enthalpy_over_the_free_reactants_at_298_K_kJ_mol": {"ωB97M-V": -72.3, "PW6B95-D3(BJ)": -85.4, "PBE0-D3(BJ)": -89.3, "r²SCAN-D4": -78.8, "range": "17.0 kJ/mol, 21% of their mean size", "signs": "agree"}, "entropy_at_298_K_J_mol_K": -154.3, "parting": ["Nb–Cl 2.58 Å, order 0.48", "B–H 1.28 Å, order 0.61"], "forming": ["Nb–H 1.95 Å, order 0.33", "B–Cl 1.88 Å, order 0.89"], "other_bonds_between_the_two": ["Nb–B 2.33 Å, order 0.41", "Nb–H 2.14 Å, order 0.21"], "charge_on_the_first_reactants_atoms_e": 0.12}]}], "rates": {"no_saddle": "The methods enter only by the reaction's free energy, so their agreement says nothing of the rate's error.", "°C": [100, 200, 300, 400], "log10_rate_constant_cm3_per_molecule_and_s": {"ωB97M-V": [-11.2, -10.5, -10.1, -9.8], "PW6B95-D3(BJ)": [-12.5, -11.5, -10.9, -10.4], "PBE0-D3(BJ)": [-12.2, -11.2, -10.6, -10.2], "r²SCAN-D4": [-13.6, -12.4, -11.6, -11.0], "CCSD(T)": [-12.3, -11.3, -10.7, -10.3], "range": [2.4, 1.9, 1.5, 1.2]}, "ωB97M-V_log10_chance_per_collision": [-2.0, -1.4, -0.9, -0.7], "ωB97M-V_limited_at_300_°C_by": "the products' parting, so this is only a ceiling, and the need to line up can make the real rate far lower"}, "run_times": ["search over shapes, conformers and spins, with the learned potential OrbMol-v2, 4 runs (4 to 6 atoms): 12 to 20 s each on 4 vCPUs (AMD EPYC, Intel Xeon).", "ωB97X-D3(BJ) relaxations and vibrations, and single points in four functionals, in PySCF, 3 runs (6 atoms): 212 to 297 s each on 8 vCPUs (AMD EPYC).", "ωB97X-D3(BJ) relaxations and vibrations, and single points in four functionals, in PySCF, 2 runs (4 atoms): 14 to 18 s each on 4 vCPUs (AMD EPYC).", "search for a reaction's path, with the learned potential OrbMol-v2 (10 atoms): 189 s on 16 vCPUs (AMD EPYC).", "ωB97X-D3(BJ) single points along a path, in PySCF, 2 runs (10 atoms): 278 to 283 s each on 8 vCPUs (AMD EPYC).", "ωB97X-D3(BJ) relaxation of a complex, its vibrations, and single points in four functionals, in PySCF, 2 runs (10 atoms): 734 to 810 s each on 8 vCPUs (AMD EPYC, Intel Xeon).", "CCSD(T) in a triple-zeta basis, and MP2 in that and a quadruple-zeta one, in PySCF, 2 runs (6 atoms): 406 to 419 s each on 8 vCPUs (AMD EPYC, Intel Xeon).", "CCSD(T) in a triple-zeta basis, and MP2 in that and a quadruple-zeta one, in PySCF, 2 runs (4 atoms): 5 to 42 s each on 4 vCPUs (AMD EPYC).", "search for forms with the ligands in other places, with the learned potential OrbMol-v2 (6 atoms): 25 s on 4 vCPUs (AMD EPYC)."]}